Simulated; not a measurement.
{"title": "P dissolved in Al, between its sites and at its vacancies", "series": ["Light impurities in Al, at vacancies", "Light impurities in Al, between the sites", "P in elemental metals, at vacancies", "P in elemental metals, between the sites"], "method": "Plane-wave PAW DFT in VASP 6.6.1, in a neutral periodic cell of the ideal crystal, of fixed size, with no spin–orbit coupling. The supercells have no spin, though PBEsol tested the guest's main structures for a moment. The learned potentials PET-MAD-S 1.6 and PET-OMat-S 1.0 proposed structures and shaped the optimiser's steps, and give none of the values. r²SCAN relaxed them with quicker settings: a coarse 2×2×2 k-mesh, a smearing of 0.2 eV, a cutoff of 400 eV, and softer PAW datasets, some with fewer semicore shells. Those also gave the guest's force constants, by central differences with the host held still. Its final energies are single points at 500 eV, with the recommended or harder datasets, on a 5×5×5 mesh in the coarse mesh's density (Harris's energy), extrapolated from a smearing of 0.1 eV to none. For those each structure was given any symmetry that it had within 0.1 Å, and stretched to those datasets' lattice, which was relaxed at 800 eV. r²SCAN+rVV10, PBEsol and RPBE gave single points at those structures on the coarse mesh, stretched to each one's own lattice (for r²SCAN+rVV10 only to first order, by the pressure), and take r²SCAN's correction for the mesh and its force constants. Each relaxed its own gases and elements.", "search": "Each potential relaxed the guest from starts all over the crystal and within 2.8 Å of each vacancy, and shook the lowest forms. r²SCAN screened the unlike low ones by single points, and relaxed the likeliest. A lower form can be missed, and the guest meets no other defect or guest. Twenty random cases were searched again, harder and from another seed but with the same potentials. They gave no lower interstitial, and one trap that was 0.04 eV lower. ", "definitions": "A solution energy is that of putting one guest atom in the crystal, in the lowest form found, and is positive where that costs energy. It's static unless it has the zero-point energies, of the guest and the gas alone. At a vacancy the guest may take the empty site or lie beside it, and the removed atom joins the host. A binding energy is that gained when an interstitial guest meets a vacancy that is already there. A solubility is the guests per host atom in equilibrium with 1 bar of each named gas, for an ideal gas and guests that don't meet. Above about −2 it only says how far the guest's activity must fall for the solution to be dilute, and any compound that the guest forms with the host would cap it. Values at a temperature count the guest's own harmonic vibrations and its equivalent places, but not the host's vibrations, expansion, melting or changes of phase, which can be worth a decade or two. A relaxation volume is the defect's swelling of the crystal at a fixed shape: the rise in the cell's pressure times its volume, over the bulk modulus for an even scaling of the perfect crystal. A free crystal's can differ much where the crystal is anisotropic or its atoms shift under pressure, and a small one even in sign. The strain energy is roughly what the even swelling would release, and hasn't been taken off.", "known_errors": "We found no sound measurement for this sort of guest and host, so these values are unchecked. In tests, a still finer mesh moved solution and binding energies by up to 0.07 eV (6%) in eight cases, harder datasets at 600 eV by up to 0.04 eV (1%) in six, and a self-consistent density moved five solution energies by up to 0.03 eV (1%). Seventeen metals' vacancies were within 3% of a second program's. The fine mesh's own correction can be 0.6 eV (20 to 60%), so the other methods, which borrow it, aren't wholly independent. The cell's size wasn't tested. Relaxation volumes come from the coarse mesh, and were up to 12% off for five interstitials, and probably about 20% for copper's vacancy, though one doubtful test gave 50%.", "host": {"name": "Al", "structure": "face-centred cubic", "space_group": "Fm-3m (225)", "r²SCAN lattice constants, Å": [3.986, 3.986, 3.986], "r²SCAN bulk modulus, under a uniform stretch with no relaxation, GPa": 94, "supercell": "108 sites, about 12 Å or more from their images"}, "forms": {"as an interstitial": {"solution energy, eV": {"from P₂ gas": {"static": {"r²SCAN": 1.68, "r²SCAN+rVV10": 1.51, "PBEsol": 1.05, "RPBE": 1.59}, "with zero-point energies": {"r²SCAN": 1.71, "r²SCAN+rVV10": 1.54, "PBEsol": 1.08, "RPBE": 1.62}}, "from PH₃, leaving H₂": {"static": {"r²SCAN": 2.65, "r²SCAN+rVV10": 2.49, "PBEsol": 2.12, "RPBE": 2.4}, "with zero-point energies": {"r²SCAN": 2.47, "r²SCAN+rVV10": 2.3, "PBEsol": 1.94, "RPBE": 2.22}}}, "agreement": "r²SCAN, r²SCAN+rVV10, PBEsol and RPBE put the static solution energy from P₂ gas from 1.05 to 1.68 eV, a spread of 37% of r²SCAN's value.", "log₁₀ of the solubility in this form": {"under P₂": {"100 °C": {"r²SCAN": -26.9, "r²SCAN+rVV10": -24.6, "PBEsol": -18.4, "RPBE": -25.7}, "400 °C": {"r²SCAN": -16.6, "r²SCAN+rVV10": -15.3, "PBEsol": -11.9, "RPBE": -15.9}, "800 °C": {"r²SCAN": -11.7, "r²SCAN+rVV10": -11.0, "PBEsol": -8.8, "RPBE": -11.3}}, "under PH₃ and H₂": {"100 °C": {"r²SCAN": -33.2, "r²SCAN+rVV10": -31.0, "PBEsol": -26.1, "RPBE": -29.9}, "400 °C": {"r²SCAN": -17.6, "r²SCAN+rVV10": -16.4, "PBEsol": -13.7, "RPBE": -15.8}, "800 °C": {"r²SCAN": -10.3, "r²SCAN+rVV10": -9.5, "PBEsol": -7.8, "RPBE": -9.2}}}, "r²SCAN's lowest form": {"form": "The guest lies 1.47 Å from the nearest site, which is one of Al. Site with no atom of its own within 0.7 Å: Al (1.5 Å from the guest). An atom of Al (2.2 Å from the guest) lies off the sites, or shares one.", "guest's nearest atoms' distances, Å": {"Al": [2.24, 2.36, 2.36, 2.36, 2.36, 2.61]}, "guest's Bader charge, e": -2.75, "guest's Bader volume, Å³": 25.5, "quanta of the guest's vibrations, meV": [33, 33, 41], "relaxation volume, Å³": 24.4, "strain energy of the fixed cell, eV": 0.1, "atoms around the guest (x y z from it, Å)": "Al 2.24 0.00 0.00; Al -0.63 -2.27 0.00; Al -0.63 0.00 -2.27; Al -0.63 0.00 2.27; Al -0.63 2.27 0.00; Al -2.61 0.00 0.00; Al 1.50 -2.00 -2.00; Al 1.50 -2.00 2.00; Al 1.50 2.00 -2.00; Al 1.50 2.00 2.00"}}, "at a vacancy": {"lone vacancy's formation energy, eV": {"r²SCAN": 0.78, "r²SCAN+rVV10": 0.83, "PBEsol": 0.73, "RPBE": 0.58}, "solution energy, with the making of the vacancy, eV": {"from P₂ gas": {"static": {"r²SCAN": -0.26, "r²SCAN+rVV10": -0.46, "PBEsol": -0.72, "RPBE": -0.05}, "with zero-point energies": {"r²SCAN": -0.28, "r²SCAN+rVV10": -0.48, "PBEsol": -0.73, "RPBE": -0.06}}, "from PH₃, leaving H₂": {"static": {"r²SCAN": 0.71, "r²SCAN+rVV10": 0.51, "PBEsol": 0.35, "RPBE": 0.76}, "with zero-point energies": {"r²SCAN": 0.48, "r²SCAN+rVV10": 0.29, "PBEsol": 0.13, "RPBE": 0.54}}}, "binding energy, eV": {"static": {"r²SCAN": 2.73, "r²SCAN+rVV10": 2.81, "PBEsol": 2.5, "RPBE": 2.22}, "with zero-point energies": {"r²SCAN": 2.77, "r²SCAN+rVV10": 2.85, "PBEsol": 2.54, "RPBE": 2.26}}, "agreement": "r²SCAN, r²SCAN+rVV10, PBEsol and RPBE put the static binding energy from 2.22 to 2.81 eV, a spread of 22% of r²SCAN's value.", "log₁₀ of the vacancies per host atom that would trap half of the guests": {"100 °C": {"r²SCAN": -37.9, "r²SCAN+rVV10": -39.0, "PBEsol": -34.8, "RPBE": -31.0}, "400 °C": {"r²SCAN": -21.4, "r²SCAN+rVV10": -22.0, "PBEsol": -19.7, "RPBE": -17.6}, "800 °C": {"r²SCAN": -13.8, "r²SCAN+rVV10": -14.2, "PBEsol": -12.7, "RPBE": -11.4}}, "log₁₀ of the solubility in this form, with vacancies in equilibrium": {"under P₂": {"100 °C": {"r²SCAN": 0.4, "r²SCAN+rVV10": 3.1, "PBEsol": 6.6, "RPBE": -2.5}, "400 °C": {"r²SCAN": -1.0, "r²SCAN+rVV10": 0.5, "PBEsol": 2.4, "RPBE": -2.7}, "800 °C": {"r²SCAN": -1.6, "r²SCAN+rVV10": -0.7, "PBEsol": 0.5, "RPBE": -2.6}}, "under PH₃ and H₂": {"100 °C": {"r²SCAN": -5.9, "r²SCAN+rVV10": -3.2, "PBEsol": -1.1, "RPBE": -6.7}, "400 °C": {"r²SCAN": -2.1, "r²SCAN+rVV10": -0.6, "PBEsol": 0.6, "RPBE": -2.5}, "800 °C": {"r²SCAN": -0.2, "r²SCAN+rVV10": 0.8, "PBEsol": 1.5, "RPBE": -0.5}}}, "in r²SCAN": {"form": "The guest is on a site of Al, 0.0 Å from its centre.", "guest's nearest atoms' distances, Å": {"Al": [2.81, 2.81, 2.81, 2.81, 2.81, 2.81, 2.81, 2.81, 2.81, 2.81, 2.81, 2.81]}, "guest's Bader charge, e": -1.78, "guest's Bader volume, Å³": 23.4, "quanta of the guest's vibrations, meV": [9, 9, 9], "relaxation volume, Å³": -3.6, "strain energy of the fixed cell, eV": 0.0, "atoms around the guest (x y z from it, Å)": "Al 1.98 0.00 1.98; Al 1.98 0.00 -1.98; Al -1.98 0.00 1.98; Al -1.98 0.00 -1.98; Al 0.00 1.98 1.98; Al 0.00 1.98 -1.98; Al 1.98 1.98 0.00; Al -1.98 1.98 0.00; Al 0.00 -1.98 1.98; Al 0.00 -1.98 -1.98; Al 1.98 -1.98 0.00; Al -1.98 -1.98 0.00"}}}, "run_times": ["a perfect crystal, relaxed in r²SCAN in VASP, 3 runs (1 atoms): 31 to 73 s each on 32 vCPUs (AMD EPYC, Intel Xeon).", "a perfect crystal, relaxed in PBEsol in VASP, 2 runs (1 atoms): 27 to 30 s each on 32 vCPUs (AMD EPYC).", "a perfect crystal, relaxed in RPBE in VASP, 2 runs (1 atoms): 27 s each on 32 vCPUs (AMD EPYC).", "a perfect crystal, relaxed in r²SCAN+rVV10 in VASP, 2 runs (1 atoms): 52 to 121 s each on 32 vCPUs (AMD EPYC, Intel Xeon).", "a reference gas, relaxed in r²SCAN in VASP, with its vibrations, 3 runs (2 to 4 atoms): 186 to 377 s each on 16 vCPUs (AMD EPYC).", "a reference gas, relaxed in PBEsol in VASP, with its vibrations, 3 runs (2 to 4 atoms): 65 to 195 s each on 16 vCPUs (AMD EPYC, Intel Xeon).", "a reference gas, relaxed in RPBE in VASP, with its vibrations, 3 runs (2 to 4 atoms): 90 to 153 s each on 16 vCPUs (AMD EPYC).", "a reference gas, relaxed in r²SCAN+rVV10 in VASP, with its vibrations, 3 runs (2 to 4 atoms): 446 to 859 s each on 16 vCPUs (AMD EPYC).", "single points in r²SCAN and r²SCAN+rVV10 in VASP, with Bader charges by critic2, and r²SCAN's levels on the fine mesh, 5 runs (107 to 109 atoms): 731 to 955 s each on 32 vCPUs (AMD EPYC).", "a PBEsol single point in VASP, on the coarse mesh, 5 runs (107 to 109 atoms): 146 to 225 s each on 16 vCPUs (AMD EPYC, Intel Xeon).", "a RPBE single point in VASP, on the coarse mesh, 5 runs (107 to 109 atoms): 158 to 211 s each on 16 vCPUs (AMD EPYC).", "a search for forms and paths with the learned potential PET-MAD-S 1.6, which only proposes structures (109 atoms): 427 s on 8 vCPUs (AMD EPYC).", "a search for forms and paths with the learned potential PET-OMat-S 1.0, which only proposes structures (109 atoms): 347 s on 8 vCPUs (Intel Xeon).", "the choice of the next runs, with any further paths from the learned potential PET-MAD-S 1.6, 5 runs: 2 to 3 s each on 4 vCPUs (AMD EPYC, Intel Xeon).", "a r²SCAN single point in VASP, to screen a proposed structure, 7 runs (108 to 109 atoms): 172 to 501 s each on 16 vCPUs (AMD EPYC, Intel Xeon).", "a r²SCAN relaxation in VASP, with the guest's force constants, 4 runs (108 to 109 atoms): 859 to 1,916 s each on 32 vCPUs (AMD EPYC, Intel Xeon).", "a r²SCAN search for a saddle in VASP, with the guest's force constants and a descent to its ends (109 atoms): 1,117 s on 32 vCPUs (AMD EPYC).", "a r²SCAN search for a saddle in VASP, from an elastic band, with the guest's force constants and a descent to its ends (109 atoms): 3,951 s on 32 vCPUs (AMD EPYC).", "PBEsol single points in VASP, with and without spin, 3 runs (108 to 109 atoms): 406 to 633 s each on 16 vCPUs (AMD EPYC).", "a search for single sites' forms with the learned potential PET-MAD-S 1.6, which only proposes structures (107 atoms): 239 s on 4 vCPUs (AMD EPYC).", "a search for single sites' forms with the learned potential PET-OMat-S 1.0, which only proposes structures (107 atoms): 134 s on 4 vCPUs (AMD EPYC).", "a r²SCAN relaxation in VASP (107 atoms): 497 s on 32 vCPUs (Intel Xeon).", "a search for the guest's forms at a vacancy with the learned potential PET-MAD-S 1.6, which only proposes structures (108 atoms): 230 s on 8 vCPUs (AMD EPYC).", "a search for the guest's forms at a vacancy with the learned potential PET-OMat-S 1.0, which only proposes structures (108 atoms): 84 s on 8 vCPUs (AMD EPYC)."]}